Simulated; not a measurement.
{"material": "P4/ncc Sr₃SiO₅(101) on P4₂/mnm SnO₂(110)", "family": "junctions of semiconductors and insulators", "design": {"substrate": "SnO2", "film": "Sr3SiO5", "fit": 1}, "method": "One abrupt interface between two stoichiometric slabs in vacuum, at 0 K, with the film strained to the substrate. Indices are on the axes of each space group's standard setting. Each crystal was relaxed beforehand in r²SCAN+rVV10 in VASP. The learned potential PET-MAD ranked its faces and endings, and with D3 chose the arrangement, and but for magnetic metals and some other magnets set the film's thinning and inner displacements and each slab's far face, which DFT holds as they are. r²SCAN+rVV10 in our DFT code (PAW, 480 eV, dipole correction) relaxed up to 6 Å on each side of the interface, and the same atoms of each slab alone, for up to three pairs of endings. The values are those of the pair with the highest work of separation less the cost of its two cuts, which is the potential's less what the bare slabs gain in DFT. Band edges are those of the unstrained bulk crystals in HSE06, plus any spin–orbit shift from r²SCAN in VASP, lined up by the atoms' potentials in each slab's middle, and followed to the interface along any field there.", "check_against_measurements": {"summary": "The valence offsets were compared with published measurements on 103 pairs, whatever face was measured, and the conduction offsets on 40, many of them derived from measured gaps. They were 0.91 and 0.93 eV off (root mean square). Half of the valence offsets were within 0.38 eV, but 19 missed by over 1 eV, and the worst by 3.9 eV. Sorted afterwards, those with a face that is said to be made neutral by a partly filled plane, or with a warning of a field, did no better than predicting no change, and those with a gap of over 6 eV were about 1.2 eV off. The work and the dipole are unchecked. About a fifth of the library was added after this comparison: most of its magnets, ordered alloys and semimetals, every crystal of over 24 atoms, and those with Pr, Nd or a noble gas.", "properties": {"valence offset": {"bar": "missed, with a mean error in a change of 0.92 eV, against a bar of 0.35 and 1.76 for predicting no change", "least_change_taken_as_resolved": "0.95 eV"}, "conduction offset": {"bar": "missed, with a mean error in a change of 0.70 eV, against a bar of 0.35 and 1.42 for predicting no change", "least_change_taken_as_resolved": "0.95 eV"}}}, "warnings": ["Only those faces of Sr₃SiO₅ that have small cells were tried, so it may have one of lower energy.", "Nothing tests how far the two crystals would react in time, or whether this interface could be grown. Other faces, endings or oxygen contents can give very different values."], "caution": "Some of these results are doubtful; see the notes after them.", "substrate": {"formula": "SnO2", "space_group": "P4_2/mnm", "lattice_lengths_A": [4.752, 4.752, 3.205], "face": "(110)", "cells_in_the_ending": 1, "outer_planes_before_relaxing": "O, Sn₂O₂ at 1.3 Å, O at 2.6 Å", "on_the_relaxed_bare_face": "each element's outermost atom lies at a depth of 0.0 Å for O and 1.2 Å for Sn", "hse06_gap_eV": 2.85, "r2scan_rvv10_gap_without_spin_orbit_coupling_eV": 1.75, "spin_orbit_coupling_included": true, "bare_ionisation_energy_eV": 9.12, "bare_electron_affinity_eV": 6.27}, "film": {"formula": "Sr3SiO5", "space_group": "P4/ncc", "lattice_lengths_A": [6.902, 6.902, 10.787], "face": "(101)", "cells_in_the_ending": 1, "outer_planes_before_relaxing": "O₃, Sr₂O at 1.1 Å, Sr₂Si₂O₂ at 1.4 Å, Sr₂O at 1.8 Å (the cut goes through a plane of O₄, and leaves it partly filled, with O₃)", "on_the_relaxed_bare_face": "each element's outermost atom lies at a depth of 0.0 Å for O, 0.5 Å for Sr and 1.1 Å for Si", "note": "The lattice lengths are the unstrained crystal's, and the bare levels the strained film's.", "hse06_gap_eV": 5.61, "r2scan_rvv10_gap_without_spin_orbit_coupling_eV": 4.64, "spin_orbit_coupling_included": true, "bare_ionisation_energy_eV": 5.92, "bare_electron_affinity_eV": 0.31}, "fit": "1 cell of Sr₃SiO₅(101) on 4 of SnO₂(110), with [010] along [1-10], in 86.1 Å² and 270 atoms; the film is strained by +0.1% and −2.6% in the plane and +0.8% along its normal", "values": {"valence_offset_eV": 1.36, "conduction_offset_eV": 4.12, "work_of_separation_J_per_m2": 1.69, "shortest_distance_across_A": 1.96, "interface_dipole_eV": -1.85, "alignment": "staggered (type II), with the lower conduction edge in SnO₂ and the higher valence edge in Sr₃SiO₅"}, "standard_errors": {"work_of_separation_J_per_m2": 0.02, "valence_offset_eV": 0.06, "conduction_offset_eV": 0.06, "interface_dipole_eV": 0.04}, "definitions": {"valence_offset_eV": "The film's valence edge less the substrate's.", "conduction_offset_eV": "The film's conduction edge less the substrate's.", "work_of_separation_J_per_m2": "The energy to part the interface into two relaxed slabs, with the film still strained.", "shortest_distance_across_A": "The shortest distance between an atom of the substrate and one of the film.", "interface_dipole_eV": "How far joining raises the film's levels against the substrate's, from where a common vacuum level puts them.", "standard_errors": "Rough allowances for tied endings, a field in a slab, charge in r²SCAN's bands or a semimetal's gap on the k-mesh. They aren't statistical, and leave out the method's own error."}, "search": ["the learned potential PET-MAD, with D3's dispersion, relaxed 32 placings of 2 pairs of endings, and has a work of separation of 1.73 J/m² for this one", "SnO₂ ends, before relaxing and in one cell of its face, in O, Sn₂O₂ at 1.3 Å, O at 2.6 Å", "Sr₃SiO₅ ends, before relaxing and in one cell of its face, in O₃, Sr₂O at 1.1 Å, Sr₂Si₂O₂ at 1.4 Å, Sr₂O at 1.8 Å (the cut goes through a plane of O₄, and leaves it partly filled, with O₃)"], "other_endings": ["in the same DFT with Sr₃SiO₅ ending in O₂, O at 0.5 Å, Sr₂O at 1.2 Å, Sr₂Si₂O₂ at 1.6 Å (the cut goes through a plane of O₄, and leaves it partly filled, with O₂), which ranks 0.01 J/m² behind: valence offset +1.25 eV, conduction offset +4.01 eV, dipole −1.93 eV and work of separation 1.74 J/m², with a bare ionisation energy of 5.94 eV for Sr₃SiO₅ and O–Sn nearest across (its joined cell's furthest atom, of O, moved 1.31 Å; less sure, for a rearranged joined cell)", "another pair of endings ties with the first, in this ranking or in the potential's alone, so its values could have come first"], "bonding": "shortest distance across 1.96 Å (O–Sn, the film's atom first); contacts within 1.17 times their covalent radii and 0.7 Å of both atoms' shortest: O–Sn 4.6 per nm² at 1.96–2.15 Å, Sr–O 15.1 per nm² at 2.50–2.95 Å", "structure": {"cell_A": [[0.0, 6.72, 0.0], [-12.819, 0.0, 0.0], [0.0, 0.0, 53.76]], "symbols": "O Sn Sn O O O O Sn Sn O O O O Sn Sn O O O O Sn Sn O O O O Sn Sn O O O O Sn Sn O O O O Sn Sn O O O O Sn Sn O O O O Sn Sn O O O O Sn Sn O O O O Sn Sn O O O O Sn Sn O O O O Sn Sn O O O O Sn Sn O O O O Sn Sn O O O O Sn Sn O O O O Sn Sn O O O O Sn Sn O O O O Sn Sn O O O O Sn Sn O O O O Sn Sn O O O O Sn Sn O O O O Sn Sn O O O O Sn Sn O O O O O O Sr Sr O O Sr Si Si Sr O O Sr Sr O O O O O O Sr Sr O O Sr Si Si Sr O O Sr Sr O O O O O O Sr Sr O O Sr Si Si Sr O O Sr Sr O O O O O O Sr Sr O O Sr Si Si Sr O O Sr Sr O O O O O O Sr Sr O O Sr Si Si Sr O O Sr Sr O O O O O O Sr Sr O O Sr Si Si Sr O O Sr Sr O O O O O O Sr Sr O O Sr Si Si Sr O O Sr Sr O O O", "substrate_atoms": 144, "positions_from_the_learned_potential_A": [[-9.62, 0.0, 6.85], [-9.62, 3.36, 8.29], [-8.01, 6.72, 8.02], [-8.01, 2.11, 8.03], [-8.01, 4.6, 8.02], [-9.61, 6.72, 9.47], [-9.62, 3.36, 10.28], [-9.61, 6.72, 11.51], [-8.01, 3.36, 11.6], [-8.01, 5.4, 11.56], [-8.01, 1.31, 11.56], [-9.61, 3.36, 12.86], [-9.61, 0.0, 13.61], [-9.61, 3.36, 14.91], [-8.01, 0.0, 14.91], [-8.01, 2.05, 14.91], [-8.01, 4.67, 14.91], [-9.61, 0.0, 16.22], [-9.61, 3.36, 16.97], [-9.61, 0.0, 18.27], [-8.01, 3.36, 18.27], [-8.01, 5.41, 18.27], [-8.01, 1.31, 18.27], [-9.61, 3.36, 19.58], [-9.61, 0.0, 20.33], [-9.59, 3.36, 21.66], [-8.04, 0.0, 21.59], [-8.0, 2.05, 21.61], [-8.0, 4.68, 21.61], [-9.59, 0.03, 23.0], [-9.51, 3.35, 23.7], [-9.62, 0.05, 25.09], [-7.99, 3.45, 25.46], [-7.95, 5.48, 25.0], [-7.9, 1.33, 25.25], [-9.89, 3.08, 26.23], [-6.41, 0.0, 6.85], [-6.41, 3.36, 8.29], [-4.81, 6.72, 8.02], [-4.81, 2.11, 8.03], [-4.81, 4.6, 8.02], [-6.41, 6.72, 9.47], [-6.41, 3.36, 10.28], [-6.41, 6.72, 11.51], [-4.81, 3.36, 11.6], [-4.81, 5.4, 11.56], [-4.81, 1.31, 11.56], [-6.41, 3.36, 12.86], [-6.41, 0.0, 13.61], [-6.41, 3.36, 14.91], [-4.81, 0.0, 14.91], [-4.81, 2.05, 14.91], [-4.81, 4.67, 14.91], [-6.41, 0.0, 16.22], [-6.41, 3.36, 16.97], [-6.41, 0.0, 18.27], [-4.81, 3.36, 18.27], [-4.81, 5.41, 18.27], [-4.81, 1.31, 18.27], [-6.41, 3.36, 19.58], [-6.41, 0.0, 20.33], [-6.42, 3.37, 21.66], [-4.79, 0.0, 21.56], [-4.81, 2.06, 21.67], [-4.81, 4.67, 21.67], [-6.39, 0.01, 22.85], [-6.44, 3.4, 23.74], [-6.42, 0.04, 24.78], [-4.78, 3.41, 24.89], [-4.82, 5.51, 25.29], [-4.82, 1.29, 25.15], [-6.07, 3.37, 26.37], [-3.21, 0.0, 6.85], [-3.21, 3.36, 8.29], [-1.6, 6.72, 8.02], [-1.6, 2.11, 8.03], [-1.6, 4.6, 8.02], [-3.2, 6.72, 9.47], [-3.21, 3.36, 10.28], [-3.2, 6.72, 11.51], [-1.6, 3.36, 11.6], [-1.6, 5.4, 11.56], [-1.6, 1.31, 11.56], [-3.2, 3.36, 12.86], [-3.2, 0.0, 13.61], [-3.2, 3.36, 14.91], [-1.6, 0.0, 14.91], [-1.6, 2.05, 14.91], [-1.6, 4.67, 14.91], [-3.2, 0.0, 16.22], [-3.2, 3.36, 16.97], [-3.2, 0.0, 18.27], [-1.6, 3.36, 18.27], [-1.6, 5.41, 18.27], [-1.6, 1.31, 18.27], [-3.2, 3.36, 19.58], [-3.2, 0.0, 20.33], [-3.21, 3.35, 21.6], [-1.6, 6.71, 21.63], [-1.61, 2.04, 21.64], [-1.62, 4.66, 21.61], [-3.24, 6.71, 22.95], [-3.19, 3.35, 23.66], [-3.17, 0.04, 24.99], [-1.59, 3.32, 25.0], [-1.67, 5.37, 25.0], [-1.56, 1.27, 24.91], [-3.2, 3.33, 26.33], [-0.0, 0.0, 6.85], [-0.0, 3.36, 8.29], [-11.22, 6.72, 8.02], [-11.22, 2.11, 8.03], [-11.22, 4.6, 8.02], [-12.82, 6.72, 9.47], [-0.0, 3.36, 10.28], [-0.0, 6.72, 11.51], [-11.22, 3.36, 11.6], [-11.22, 5.4, 11.56], [-11.22, 1.31, 11.56], [0.0, 3.36, 12.86], [0.0, 0.0, 13.61], [0.0, 3.36, 14.91], [-11.22, 0.0, 14.91], [-11.22, 2.05, 14.91], [-11.22, 4.67, 14.91], [0.0, 0.0, 16.22], [0.0, 3.36, 16.97], [0.0, 0.0, 18.27], [-11.22, 3.36, 18.27], [-11.22, 5.41, 18.27], [-11.22, 1.31, 18.27], [0.0, 3.36, 19.58], [0.0, 0.0, 20.33], [-0.01, 3.37, 21.59], [-11.21, 6.72, 21.65], [-11.22, 2.06, 21.69], [-11.21, 4.66, 21.66], [-0.01, 6.65, 22.94], [-0.06, 3.4, 23.63], [-0.03, 6.59, 25.0], [-11.23, 3.27, 24.78], [-11.23, 5.34, 25.09], [-11.34, 1.21, 24.99], [-12.81, 3.27, 26.31], [-0.6, 1.37, 46.78], [-10.57, 3.32, 46.91], [-5.97, 4.7, 46.7], [-3.45, 4.48, 46.14], [-9.79, 1.28, 46.43], [-7.56, 2.44, 46.09], [-1.31, 5.62, 46.06], [-6.29, 0.17, 45.62], [-6.25, 3.37, 45.8], [-0.16, 0.1, 45.88], [-12.6, 3.54, 45.97], [-4.9, 2.41, 45.83], [-11.47, 6.22, 45.88], [-9.2, 4.55, 45.61], [-2.75, 1.25, 45.38], [-0.46, 0.63, 44.34], [-8.4, 6.64, 44.65], [-6.52, 3.92, 44.26], [-4.15, 5.99, 44.39], [-2.45, 3.29, 44.3], [-10.49, 2.14, 44.08], [-1.52, 5.4, 43.31], [-8.01, 2.07, 43.32], [-12.26, 4.05, 43.36], [-5.78, 0.93, 43.1], [-10.98, 6.6, 43.12], [-4.49, 6.66, 42.93], [-10.89, 3.25, 42.97], [-4.54, 3.25, 42.85], [-9.63, 4.29, 42.95], [-3.13, 0.74, 42.54], [-7.49, 5.4, 42.56], [-1.0, 2.06, 42.52], [-4.94, 5.61, 41.75], [-0.13, 6.65, 41.61], [-11.17, 2.56, 41.5], [-8.78, 0.67, 41.43], [-7.01, 3.3, 41.32], [-2.2, 4.34, 41.18], [-12.5, 4.53, 40.38], [-6.09, 1.17, 40.39], [-4.04, 2.55, 40.36], [-10.29, 5.6, 40.09], [-2.61, 6.67, 40.05], [-2.64, 3.3, 40.0], [-9.05, 6.65, 40.0], [-9.08, 3.28, 39.97], [-1.39, 2.25, 39.92], [-7.64, 5.92, 39.63], [-5.61, 4.53, 39.62], [-12.01, 1.17, 39.62], [-9.48, 0.97, 38.82], [-4.68, 6.65, 38.69], [-2.89, 4.02, 38.57], [-0.53, 5.93, 38.51], [-11.55, 3.3, 38.39], [-6.75, 2.25, 38.25], [-10.62, 5.42, 37.46], [-4.22, 2.06, 37.45], [-8.59, 4.03, 37.44], [-2.02, 0.99, 37.15], [-7.15, 6.67, 37.11], [-0.78, 6.65, 37.07], [-7.18, 3.3, 37.07], [-0.81, 3.28, 37.03], [-5.94, 4.35, 36.99], [-12.19, 0.68, 36.72], [-3.73, 5.42, 36.7], [-10.14, 2.06, 36.69], [-1.21, 5.61, 35.9], [-9.22, 6.65, 35.76], [-7.45, 2.56, 35.64], [-5.06, 0.67, 35.57], [-3.28, 3.3, 35.46], [-11.29, 4.34, 35.32], [-8.78, 4.53, 34.52], [-2.36, 1.17, 34.53], [-0.32, 2.55, 34.5], [-6.57, 5.6, 34.23], [-11.7, 6.67, 34.19], [-11.73, 3.3, 34.14], [-5.33, 6.65, 34.14], [-5.36, 3.28, 34.11], [-10.49, 2.25, 34.06], [-3.92, 5.92, 33.77], [-1.88, 4.53, 33.76], [-8.29, 1.17, 33.76], [-5.76, 0.97, 32.96], [-0.95, 6.65, 32.83], [-11.99, 4.02, 32.71], [-9.62, 5.93, 32.65], [-7.72, 3.32, 32.7], [-3.06, 2.03, 32.15], [-6.82, 5.43, 31.68], [-0.47, 2.08, 31.48], [-4.78, 4.05, 31.76], [-11.14, 1.03, 31.43], [-3.38, 6.51, 31.16], [-9.88, 0.02, 31.25], [-3.46, 3.29, 31.18], [-9.89, 3.38, 31.27], [-2.14, 4.25, 31.29], [-8.43, 0.74, 31.02], [-0.02, 5.47, 30.77], [-6.38, 2.14, 30.9], [-10.25, 5.75, 30.01], [-5.36, 6.6, 29.58], [-3.83, 2.86, 29.64], [-1.27, 0.83, 29.3], [-12.37, 3.45, 29.54], [-7.54, 4.16, 29.9], [-4.6, 4.87, 28.12], [-11.35, 1.6, 27.94], [-9.58, 2.76, 28.98], [-2.2, 5.25, 28.76], [-8.06, 6.51, 28.68], [-8.09, 3.28, 28.64], [-1.64, 6.56, 28.04], [-1.54, 3.08, 28.31], [-7.1, 2.01, 28.49], [-0.25, 6.5, 27.14], [-10.92, 4.71, 27.79], [-4.88, 1.62, 27.8], [-2.94, 0.28, 27.09], [-9.8, 0.02, 27.06], [-8.11, 4.36, 27.43]], "relaxed_positions_A": [[-9.62, 0.0, 6.85], [-9.62, 3.36, 8.29], [-8.01, 6.72, 8.02], [-8.01, 2.11, 8.03], [-8.01, 4.6, 8.02], [-9.61, 6.72, 9.47], [-9.62, 3.36, 10.28], [-9.61, 6.72, 11.51], [-8.01, 3.36, 11.6], [-8.01, 5.4, 11.56], [-8.01, 1.31, 11.56], [-9.61, 3.36, 12.86], [-9.61, 0.0, 13.61], [-9.61, 3.36, 14.91], [-8.01, 0.0, 14.91], [-8.01, 2.05, 14.91], [-8.01, 4.67, 14.91], [-9.61, 0.0, 16.22], [-9.61, 3.36, 16.97], [-9.61, 0.0, 18.27], [-8.01, 3.36, 18.27], [-8.01, 5.41, 18.27], [-8.01, 1.31, 18.27], [-9.61, 3.36, 19.58], [-9.61, 0.0, 20.33], [-9.59, 3.36, 21.67], [-8.04, -0.0, 21.6], [-8.0, 2.04, 21.6], [-8.0, 4.68, 21.59], [-9.59, 0.02, 23.0], [-9.53, 3.34, 23.69], [-9.62, 0.05, 25.11], [-7.99, 3.44, 25.47], [-7.96, 5.47, 24.97], [-7.89, 1.33, 25.23], [-9.87, 3.04, 26.23], [-6.41, 0.0, 6.85], [-6.41, 3.36, 8.29], [-4.81, 6.72, 8.02], [-4.81, 2.11, 8.03], [-4.81, 4.6, 8.02], [-6.41, 6.72, 9.47], [-6.41, 3.36, 10.28], [-6.41, 6.72, 11.51], [-4.81, 3.36, 11.6], [-4.81, 5.4, 11.56], [-4.81, 1.31, 11.56], [-6.41, 3.36, 12.86], [-6.41, 0.0, 13.61], [-6.41, 3.36, 14.91], [-4.81, 0.0, 14.91], [-4.81, 2.05, 14.91], [-4.81, 4.67, 14.91], [-6.41, 0.0, 16.22], [-6.41, 3.36, 16.97], [-6.41, 0.0, 18.27], [-4.81, 3.36, 18.27], [-4.81, 5.41, 18.27], [-4.81, 1.31, 18.27], [-6.41, 3.36, 19.58], [-6.41, 0.0, 20.33], [-6.42, 3.37, 21.67], [-4.79, 0.0, 21.57], [-4.81, 2.05, 21.65], [-4.8, 4.67, 21.65], [-6.39, 0.01, 22.85], [-6.43, 3.4, 23.73], [-6.41, 0.03, 24.79], [-4.78, 3.4, 24.9], [-4.82, 5.51, 25.29], [-4.81, 1.28, 25.12], [-6.08, 3.35, 26.36], [-3.21, 0.0, 6.85], [-3.21, 3.36, 8.29], [-1.6, 6.72, 8.02], [-1.6, 2.11, 8.03], [-1.6, 4.6, 8.02], [-3.2, 6.72, 9.47], [-3.21, 3.36, 10.28], [-3.2, 6.72, 11.51], [-1.6, 3.36, 11.6], [-1.6, 5.4, 11.56], [-1.6, 1.31, 11.56], [-3.2, 3.36, 12.86], [-3.2, 0.0, 13.61], [-3.2, 3.36, 14.91], [-1.6, 0.0, 14.91], [-1.6, 2.05, 14.91], [-1.6, 4.67, 14.91], [-3.2, 0.0, 16.22], [-3.2, 3.36, 16.97], [-3.2, 0.0, 18.27], [-1.6, 3.36, 18.27], [-1.6, 5.41, 18.27], [-1.6, 1.31, 18.27], [-3.2, 3.36, 19.58], [-3.2, 0.0, 20.33], [-3.21, 3.35, 21.61], [-1.6, 6.71, 21.64], [-1.61, 2.04, 21.62], [-1.62, 4.66, 21.59], [-3.25, 6.7, 22.95], [-3.18, 3.35, 23.66], [-3.16, 0.04, 25.0], [-1.59, 3.31, 25.01], [-1.67, 5.36, 24.97], [-1.55, 1.27, 24.87], [-3.21, 3.33, 26.32], [-0.0, 0.0, 6.85], [-0.0, 3.36, 8.29], [-11.22, 6.72, 8.02], [-11.22, 2.11, 8.03], [-11.22, 4.6, 8.02], [-12.82, 6.72, 9.47], [-0.0, 3.36, 10.28], [-0.0, 6.72, 11.51], [-11.22, 3.36, 11.6], [-11.22, 5.4, 11.56], [-11.22, 1.31, 11.56], [0.0, 3.36, 12.86], [0.0, 0.0, 13.61], [0.0, 3.36, 14.91], [-11.22, 0.0, 14.91], [-11.22, 2.05, 14.91], [-11.22, 4.67, 14.91], [0.0, 0.0, 16.22], [0.0, 3.36, 16.97], [0.0, 0.0, 18.27], [-11.22, 3.36, 18.27], [-11.22, 5.41, 18.27], [-11.22, 1.31, 18.27], [0.0, 3.36, 19.58], [0.0, 0.0, 20.33], [-0.0, 3.36, 21.6], [-11.21, 6.71, 21.67], [-11.22, 2.05, 21.66], [-11.2, 4.66, 21.63], [-0.01, 6.62, 22.94], [-0.05, 3.4, 23.63], [-0.02, 6.58, 25.01], [-11.23, 3.25, 24.81], [-11.22, 5.33, 25.08], [-11.34, 1.2, 24.92], [-12.81, 3.24, 26.31], [-0.62, 1.39, 46.78], [-10.59, 3.34, 46.91], [-5.99, 4.72, 46.7], [-3.47, 4.5, 46.14], [-9.81, 1.3, 46.43], [-7.57, 2.47, 46.09], [-1.33, 5.64, 46.06], [-6.3, 0.19, 45.62], [-6.27, 3.39, 45.8], [-0.18, 0.12, 45.88], [-12.61, 3.56, 45.97], [-4.92, 2.43, 45.83], [-11.49, 6.24, 45.88], [-9.22, 4.57, 45.61], [-2.77, 1.27, 45.38], [-0.48, 0.65, 44.34], [-8.42, 6.67, 44.65], [-6.54, 3.95, 44.26], [-4.17, 6.01, 44.39], [-2.46, 3.32, 44.3], [-10.51, 2.16, 44.08], [-1.54, 5.43, 43.31], [-8.03, 2.1, 43.32], [-12.28, 4.08, 43.36], [-5.8, 0.95, 43.1], [-11.0, 6.62, 43.12], [-4.51, 6.68, 42.93], [-10.91, 3.27, 42.97], [-4.56, 3.28, 42.85], [-9.65, 4.32, 42.95], [-3.15, 0.77, 42.54], [-7.51, 5.42, 42.56], [-1.01, 2.08, 42.51], [-4.96, 5.64, 41.75], [-0.15, 6.67, 41.61], [-11.19, 2.59, 41.5], [-8.8, 0.69, 41.43], [-7.02, 3.32, 41.32], [-2.22, 4.36, 41.18], [-12.52, 4.55, 40.38], [-6.11, 1.19, 40.39], [-4.06, 2.57, 40.36], [-10.31, 5.62, 40.09], [-2.62, 6.69, 40.05], [-2.65, 3.32, 40.0], [-9.07, 6.67, 40.0], [-9.1, 3.3, 39.97], [-1.41, 2.27, 39.92], [-7.66, 5.94, 39.63], [-5.62, 4.55, 39.62], [-12.03, 1.19, 39.62], [-9.5, 1.0, 38.82], [-4.69, 6.67, 38.69], [-2.91, 4.04, 38.56], [-0.54, 5.95, 38.51], [-11.57, 3.32, 38.39], [-6.77, 2.28, 38.25], [-10.64, 5.44, 37.46], [-4.24, 2.08, 37.45], [-8.61, 4.05, 37.44], [-2.04, 1.01, 37.15], [-7.16, 6.69, 37.11], [-0.79, 6.68, 37.07], [-7.2, 3.32, 37.07], [-0.83, 3.31, 37.03], [-5.95, 4.37, 36.99], [-12.2, 0.7, 36.71], [-3.75, 5.45, 36.7], [-10.16, 2.09, 36.69], [-1.23, 5.64, 35.89], [-9.24, 6.67, 35.75], [-7.47, 2.59, 35.64], [-5.07, 0.69, 35.57], [-3.3, 3.32, 35.46], [-11.31, 4.36, 35.32], [-8.8, 4.55, 34.52], [-2.38, 1.19, 34.53], [-0.34, 2.57, 34.5], [-6.59, 5.62, 34.23], [-11.72, 6.69, 34.19], [-11.75, 3.32, 34.14], [-5.34, 6.67, 34.14], [-5.38, 3.3, 34.11], [-10.5, 2.27, 34.06], [-3.93, 5.94, 33.77], [-1.9, 4.55, 33.76], [-8.3, 1.19, 33.76], [-5.78, 1.0, 32.96], [-0.97, 6.67, 32.83], [-12.01, 4.04, 32.71], [-9.64, 5.95, 32.65], [-7.74, 3.34, 32.65], [-3.09, 2.04, 32.14], [-6.84, 5.45, 31.7], [-0.48, 2.1, 31.52], [-4.78, 4.09, 31.72], [-11.14, 1.05, 31.36], [-3.42, 6.51, 31.2], [-9.89, 0.03, 31.24], [-3.47, 3.3, 31.17], [-9.9, 3.4, 31.29], [-2.14, 4.24, 31.26], [-8.43, 0.75, 31.01], [-0.02, 5.49, 30.8], [-6.4, 2.17, 30.9], [-10.25, 5.76, 29.99], [-5.37, 6.62, 29.55], [-3.84, 2.86, 29.62], [-1.19, 0.84, 29.27], [-12.37, 3.47, 29.53], [-7.48, 4.2, 29.85], [-4.67, 4.84, 28.16], [-11.38, 1.53, 28.16], [-9.57, 2.81, 28.99], [-2.25, 5.29, 28.76], [-8.06, 6.54, 28.67], [-8.08, 3.31, 28.63], [-1.64, 6.57, 28.03], [-1.56, 3.11, 28.34], [-7.11, 2.03, 28.47], [-0.24, 6.46, 27.13], [-10.92, 4.69, 27.8], [-4.87, 1.61, 27.81], [-2.9, 0.34, 27.07], [-9.83, 0.03, 27.06], [-8.11, 4.39, 27.4]], "largest_force_eV_per_A": 0.04}, "notes_on_the_results": {"warnings": ["Sr₃SiO₅'s bare levels, and so the dipole, are those of its partly filled plane, and may be far from a real surface's. So may the line-up, where the crystals hardly bond.", "Alone, the slab of Sr₃SiO₅ has rearranged, moving an atom of O by 1.2 Å. Its bare levels are that slab's, and the work is measured against it."]}, "run_times": ["structure search with the learned potential PET-MAD and D3 (270 atoms): 1,040 s on 16 vCPUs (Intel Xeon).", "r²SCAN+rVV10 potentials and edges of a bulk crystal in our DFT code, 2 runs (6 to 36 atoms): 6 to 10 s each on 16 vCPUs (AMD EPYC, Intel Xeon).", "HSE06 band edges of a bulk crystal in our DFT code (6 atoms): 5 s on 16 vCPUs (AMD EPYC).", "HSE06 band edges of a bulk crystal in our DFT code (36 atoms): 8 s on 60 vCPUs (AMD EPYC).", "r²SCAN+rVV10 relaxation of a slab in our DFT code, 5 runs (126 to 270 atoms): 181 to 2,151 s each on 16 vCPUs (AMD EPYC, Intel Xeon).", "r²SCAN+rVV10 single point of a slab in our DFT code, 5 runs (126 to 270 atoms): 104 to 570 s each on 16 vCPUs (AMD EPYC)."]}